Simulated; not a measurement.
{"material": "F-43m AlSb(110) on Pbcm PbO(100)", "family": "junctions of semiconductors and insulators", "design": {"substrate": "PbO", "film": "AlSb", "fit": 1}, "method": "One abrupt interface between two stoichiometric slabs in vacuum, at 0 K, with the film strained to the substrate. Each crystal was relaxed beforehand in r²SCAN+rVV10 in VASP. The learned potential PET-MAD ranked its faces and endings, and with D3 chose the arrangement, and but for a ferromagnet set the film's thinning and inner displacements and each slab's far face, which DFT holds as they are. r²SCAN+rVV10 in our DFT code (PAW, 480 eV, dipole correction) relaxed up to 6 Å on each side of the interface, and the same atoms of each slab alone, for up to three pairs of endings. The values are those of the pair with the highest work of separation less what its two cuts cost in the potential. Band edges are those of the unstrained bulk crystals in HSE06, plus any spin–orbit shift from r²SCAN in VASP, lined up by the atoms' potentials in each slab's middle, and followed to the interface along any field there.", "check_against_measurements": {"summary": "The valence offsets were compared with published measurements on 103 pairs, whatever face was measured, and the conduction offsets on 40, many of them derived from measured gaps. They were 0.91 and 0.93 eV off (root mean square). Half of the valence offsets were within 0.38 eV, but 19 missed by over 1 eV, and the worst by 3.9 eV. Sorted afterwards, those with a face that is said to be made neutral by a partly filled plane, or with a warning of a field, did no better than predicting no change, and those with a gap of over 6 eV were about 1.2 eV off. The work and the dipole are unchecked. About a fifth of the library was added after this comparison: most of its magnets, ordered alloys and semimetals, every crystal of over 24 atoms, and those with Pr, Nd or a noble gas.", "properties": {"valence offset": {"bar": "missed, with a mean error in a change of 0.92 eV, against a bar of 0.35 and 1.76 for predicting no change", "least_change_taken_as_resolved": "0.95 eV"}, "conduction offset": {"bar": "missed, with a mean error in a change of 0.70 eV, against a bar of 0.35 and 1.42 for predicting no change", "least_change_taken_as_resolved": "0.95 eV"}}}, "known_limit": "Our DFT code often warns that a k-mesh, which is shifted off Γ, lacks the crystal's symmetry. For 107 bulk crystals with that warning, the HSE06 gaps were within 0.1 eV of VASP's. Its effect on the slabs is untested.", "warnings": ["Nothing tests whether the two crystals would react, or whether this interface could be grown. Other faces, endings or oxygen contents can give very different values."], "substrate": {"formula": "PbO", "space_group": "Pbcm", "lattice_lengths_A": [5.915, 5.502, 4.724], "face": "(100)", "cells_in_the_ending": 1, "outer_planes_before_relaxing": "Pb₂, O₂ at 0.6 Å, O₂ at 2.2 Å, Pb₂ at 2.7 Å", "hse06_gap_eV": 2.9, "spin_orbit_coupling_included": true, "bare_ionisation_energy_eV": 5.45, "bare_electron_affinity_eV": 2.55}, "film": {"formula": "AlSb", "space_group": "F-43m", "lattice_lengths_A": [6.165, 6.165, 6.165], "face": "(110)", "cells_in_the_ending": 1, "outer_planes_before_relaxing": "AlSb, AlSb at 2.2 Å", "hse06_gap_eV": 1.55, "spin_orbit_coupling_included": true, "bare_ionisation_energy_eV": 4.98, "bare_electron_affinity_eV": 3.43}, "fit": "4 cells of AlSb(110) on 4 of PbO(100), with [1-1-2] along [01-1], in 104.0 Å² and 216 atoms; the film is strained by +0.8% and −4.1% in the plane and +1.2% along its normal", "values": {"valence_offset_eV": 0.62, "conduction_offset_eV": -0.73, "work_of_separation_J_per_m2": 0.25, "shortest_distance_across_A": 3.84, "interface_dipole_eV": 0.15, "alignment": "straddling (type I), with the lower conduction edge in AlSb and the higher valence edge in AlSb"}, "standard_errors": {}, "definitions": {"valence_offset_eV": "The film's valence edge less the substrate's.", "conduction_offset_eV": "The film's conduction edge less the substrate's.", "work_of_separation_J_per_m2": "The energy to part the interface into two relaxed slabs, with the film still strained.", "shortest_distance_across_A": "The shortest distance between an atom of the substrate and one of the film.", "interface_dipole_eV": "How far joining raises the film's levels against the substrate's, from where a common vacuum level puts them."}, "search": ["the learned potential PET-MAD, with D3's dispersion, relaxed 32 placings, and has a work of separation of 0.26 J/m² for this one", "PbO ends, before relaxing and in one cell of its face, in Pb₂, O₂ at 0.6 Å, O₂ at 2.2 Å, Pb₂ at 2.7 Å", "AlSb ends, before relaxing and in one cell of its face, in AlSb, AlSb at 2.2 Å"], "other_endings": [], "bonding": "shortest distance across 3.84 Å (Sb–Pb, the film's atom first); contacts within 1.17 times their covalent radii and 0.7 Å of both atoms' shortest: none", "structure": {"cell_A": [[4.724, 5.502, 0.0], [-9.448, 11.004, 0.0], [0.0, 0.0, 60.48]], "symbols": "Pb Pb O O O O Pb Pb Pb Pb O O O O Pb Pb Pb Pb O O O O Pb Pb Pb Pb O O O O Pb Pb Pb Pb O O O O Pb Pb Pb Pb O O O O Pb Pb Pb Pb O O O O Pb Pb Pb Pb O O O O Pb Pb Pb Pb O O O O Pb Pb Pb Pb O O O O Pb Pb Pb Pb O O O O Pb Pb Pb Pb O O O O Pb Pb Pb Pb O O O O Pb Pb Pb Pb O O O O Pb Pb Pb Pb O O O O Pb Pb Pb Pb O O O O Pb Pb Al Sb Al Sb Al Sb Al Sb Al Sb Al Sb Al Sb Al Sb Al Sb Al Sb Al Sb Al Sb Al Sb Al Sb Al Sb Al Sb Al Sb Al Sb Al Sb Al Sb Al Sb Al Sb Al Sb Al Sb Al Sb Al Sb Al Sb Al Sb Al Sb Al Sb Al Sb Al Sb Al Sb Al Sb Al Sb Al Sb Al Sb Al Sb Al Sb Al Sb Al Sb Al Sb Al Sb Al Sb", "substrate_atoms": 128, "positions_from_the_learned_potential_A": [[-1.17, 8.29, 7.01], [-3.53, 10.92, 7.01], [-1.17, 10.48, 7.58], [-3.53, 8.73, 7.58], [-3.53, 5.99, 9.17], [-1.17, 7.73, 9.17], [-3.53, 8.17, 9.73], [-1.17, 5.54, 9.73], [-1.18, 8.31, 12.94], [-3.54, 10.95, 12.94], [-1.18, 10.5, 13.51], [-3.54, 8.76, 13.51], [-3.54, 6.01, 15.1], [-1.18, 7.75, 15.1], [-3.54, 8.2, 15.67], [-1.18, 5.56, 15.67], [-1.18, 8.31, 18.86], [-3.54, 10.95, 18.86], [-1.18, 10.5, 19.43], [-3.54, 8.76, 19.43], [-3.54, 6.01, 21.02], [-1.18, 7.75, 21.02], [-3.54, 8.2, 21.59], [-1.18, 5.56, 21.59], [-1.21, 8.3, 24.82], [-3.56, 10.95, 24.82], [-1.18, 10.48, 25.4], [-3.54, 8.76, 25.35], [-3.53, 5.99, 26.96], [-1.18, 7.73, 26.96], [-3.56, 8.18, 27.54], [-1.21, 5.54, 27.53], [-5.89, 8.29, 7.01], [-8.25, 10.92, 7.01], [-5.89, 10.48, 7.58], [-3.53, 14.24, 7.58], [-3.53, 11.49, 9.17], [-5.89, 7.73, 9.17], [-3.53, 13.67, 9.73], [-1.17, 11.04, 9.73], [-5.9, 8.31, 12.94], [-8.27, 10.95, 12.94], [-5.9, 10.5, 13.51], [-3.54, 14.26, 13.51], [-3.54, 11.51, 15.1], [-5.9, 7.75, 15.1], [-3.54, 13.7, 15.67], [-1.18, 11.06, 15.67], [-5.9, 8.31, 18.86], [-8.27, 10.95, 18.86], [-5.9, 10.5, 19.43], [-3.54, 14.26, 19.43], [-3.54, 11.51, 21.02], [-5.9, 7.75, 21.02], [-3.54, 13.7, 21.59], [-1.18, 11.06, 21.59], [-5.92, 8.31, 24.82], [-8.29, 10.95, 24.81], [-5.9, 10.5, 25.37], [-3.54, 14.28, 25.36], [-3.55, 11.51, 26.97], [-5.88, 7.73, 26.96], [-3.56, 13.71, 27.54], [-1.22, 11.06, 27.56], [-5.89, 13.79, 7.01], [1.19, 5.42, 7.01], [3.56, 4.98, 7.58], [1.19, 3.23, 7.58], [-8.26, 11.49, 9.17], [-5.89, 13.23, 9.17], [1.2, 2.67, 9.73], [-5.89, 11.04, 9.73], [-5.9, 13.81, 12.94], [1.18, 5.44, 12.94], [3.54, 5.0, 13.51], [1.18, 3.25, 13.51], [-8.27, 11.51, 15.1], [-5.9, 13.25, 15.1], [1.18, 2.69, 15.67], [-5.9, 11.06, 15.67], [-5.9, 13.81, 18.86], [1.18, 5.44, 18.86], [3.54, 5.0, 19.43], [1.18, 3.25, 19.43], [-8.27, 11.51, 21.02], [-5.9, 13.25, 21.02], [1.18, 2.69, 21.59], [-5.9, 11.06, 21.59], [-5.93, 13.82, 24.82], [1.16, 5.46, 24.82], [3.55, 5.0, 25.35], [1.19, 3.28, 25.39], [-8.27, 11.53, 26.95], [-5.89, 13.27, 26.97], [1.13, 2.71, 27.56], [-5.94, 11.08, 27.53], [-1.17, 2.79, 7.01], [-3.53, 5.42, 7.01], [-1.17, 4.98, 7.58], [1.19, 8.73, 7.58], [1.19, 5.99, 9.17], [-1.17, 2.22, 9.17], [1.2, 8.17, 9.73], [3.56, 5.54, 9.73], [-1.18, 2.81, 12.94], [-3.54, 5.44, 12.94], [-1.18, 5.0, 13.51], [1.18, 8.76, 13.51], [1.18, 6.01, 15.1], [-1.18, 2.25, 15.1], [1.18, 8.2, 15.67], [3.54, 5.56, 15.67], [-1.18, 2.81, 18.86], [-3.54, 5.44, 18.86], [-1.18, 5.0, 19.43], [1.18, 8.76, 19.43], [1.18, 6.01, 21.02], [-1.18, 2.25, 21.02], [1.18, 8.2, 21.59], [3.54, 5.56, 21.59], [-1.19, 2.82, 24.8], [-3.57, 5.44, 24.82], [-1.18, 5.0, 25.34], [1.19, 8.76, 25.35], [1.2, 6.03, 26.96], [-1.18, 2.27, 26.95], [1.15, 8.21, 27.52], [3.52, 5.57, 27.53], [-5.94, 11.98, 52.64], [-5.31, 14.37, 53.47], [-4.08, 14.56, 51.1], [-1.98, 12.9, 50.95], [-6.39, 11.82, 48.77], [-5.49, 14.28, 48.82], [-4.06, 14.57, 46.59], [-1.97, 12.9, 46.59], [-6.42, 11.82, 44.38], [-5.52, 14.28, 44.38], [-4.06, 14.57, 42.18], [-1.97, 12.9, 42.18], [-6.42, 11.82, 39.97], [-5.52, 14.28, 39.97], [-4.06, 14.57, 37.77], [-1.97, 12.9, 37.77], [-6.39, 11.81, 35.6], [-5.5, 14.28, 35.54], [-4.1, 14.54, 33.27], [-1.99, 12.91, 33.42], [-5.95, 11.97, 31.75], [-5.37, 14.36, 30.92], [2.33, 5.1, 52.64], [2.95, 7.49, 53.47], [-0.54, 2.18, 51.1], [-7.89, 11.52, 50.95], [1.87, 4.94, 48.77], [2.78, 7.4, 48.82], [-0.51, 2.19, 46.59], [-7.88, 11.53, 46.59], [1.85, 4.94, 44.38], [2.75, 7.4, 44.38], [-0.51, 2.19, 42.18], [-7.88, 11.53, 42.18], [1.85, 4.94, 39.97], [2.75, 7.4, 39.97], [-0.51, 2.19, 37.77], [-7.88, 11.53, 37.77], [1.86, 4.94, 35.6], [2.77, 7.4, 35.54], [-0.53, 2.17, 33.28], [-7.9, 11.5, 33.43], [2.31, 5.11, 31.74], [2.96, 7.49, 30.91], [1.15, 9.23, 52.64], [-2.95, 6.12, 53.47], [-1.72, 6.3, 51.1], [0.38, 4.64, 50.95], [0.69, 9.07, 48.77], [-3.12, 6.03, 48.82], [-1.69, 6.32, 46.59], [0.39, 4.65, 46.59], [0.67, 9.07, 44.38], [-3.16, 6.03, 44.38], [-1.69, 6.32, 42.18], [0.39, 4.65, 42.18], [0.67, 9.07, 39.97], [-3.16, 6.03, 39.97], [-1.69, 6.32, 37.77], [0.39, 4.65, 37.77], [0.69, 9.07, 35.6], [-3.13, 6.03, 35.53], [-1.73, 6.31, 33.26], [0.36, 4.65, 33.42], [1.14, 9.23, 31.69], [-3.0, 6.14, 30.9], [-4.76, 7.85, 52.64], [-4.13, 10.25, 53.47], [-2.9, 10.43, 51.1], [-0.8, 8.77, 50.95], [-5.21, 7.69, 48.77], [-4.3, 10.16, 48.82], [-2.87, 10.44, 46.59], [-0.79, 8.78, 46.59], [-5.24, 7.69, 44.38], [-4.34, 10.15, 44.38], [-2.87, 10.44, 42.18], [-0.79, 8.78, 42.18], [-5.24, 7.69, 39.97], [-4.34, 10.15, 39.97], [-2.87, 10.44, 37.77], [-0.79, 8.78, 37.77], [-5.21, 7.7, 35.6], [-4.31, 10.16, 35.54], [-2.88, 10.43, 33.29], [-0.79, 8.77, 33.4], [-4.77, 7.89, 31.73], [-4.12, 10.28, 30.93]], "relaxed_positions_A": [[-1.17, 8.29, 7.01], [-3.53, 10.92, 7.01], [-1.17, 10.48, 7.58], [-3.53, 8.73, 7.58], [-3.53, 5.99, 9.17], [-1.17, 7.73, 9.17], [-3.53, 8.17, 9.73], [-1.17, 5.54, 9.73], [-1.18, 8.31, 12.94], [-3.54, 10.95, 12.94], [-1.18, 10.5, 13.51], [-3.54, 8.76, 13.51], [-3.54, 6.01, 15.1], [-1.18, 7.75, 15.1], [-3.54, 8.2, 15.67], [-1.18, 5.56, 15.67], [-1.18, 8.31, 18.86], [-3.54, 10.95, 18.86], [-1.18, 10.5, 19.43], [-3.54, 8.76, 19.43], [-3.54, 6.01, 21.02], [-1.18, 7.75, 21.02], [-3.54, 8.2, 21.59], [-1.18, 5.56, 21.59], [-1.19, 8.31, 24.81], [-3.54, 10.94, 24.82], [-1.19, 10.48, 25.41], [-3.54, 8.75, 25.37], [-3.53, 5.98, 26.97], [-1.18, 7.73, 26.96], [-3.53, 8.18, 27.53], [-1.18, 5.54, 27.53], [-5.89, 8.29, 7.01], [-8.25, 10.92, 7.01], [-5.89, 10.48, 7.58], [-3.53, 14.24, 7.58], [-3.53, 11.49, 9.17], [-5.89, 7.73, 9.17], [-3.53, 13.67, 9.73], [-1.17, 11.04, 9.73], [-5.9, 8.31, 12.94], [-8.27, 10.95, 12.94], [-5.9, 10.5, 13.51], [-3.54, 14.26, 13.51], [-3.54, 11.51, 15.1], [-5.9, 7.75, 15.1], [-3.54, 13.7, 15.67], [-1.18, 11.06, 15.67], [-5.9, 8.31, 18.86], [-8.27, 10.95, 18.86], [-5.9, 10.5, 19.43], [-3.54, 14.26, 19.43], [-3.54, 11.51, 21.02], [-5.9, 7.75, 21.02], [-3.54, 13.7, 21.59], [-1.18, 11.06, 21.59], [-5.9, 8.31, 24.81], [-8.27, 10.94, 24.81], [-5.9, 10.49, 25.4], [-3.54, 14.27, 25.38], [-3.55, 11.5, 26.98], [-5.89, 7.73, 26.96], [-3.53, 13.69, 27.53], [-1.19, 11.06, 27.56], [-5.89, 13.79, 7.01], [1.19, 5.42, 7.01], [3.56, 4.98, 7.58], [1.19, 3.23, 7.58], [-8.26, 11.49, 9.17], [-5.89, 13.23, 9.17], [1.2, 2.67, 9.73], [-5.89, 11.04, 9.73], [-5.9, 13.81, 12.94], [1.18, 5.44, 12.94], [3.54, 5.0, 13.51], [1.18, 3.25, 13.51], [-8.27, 11.51, 15.1], [-5.9, 13.25, 15.1], [1.18, 2.69, 15.67], [-5.9, 11.06, 15.67], [-5.9, 13.81, 18.86], [1.18, 5.44, 18.86], [3.54, 5.0, 19.43], [1.18, 3.25, 19.43], [-8.27, 11.51, 21.02], [-5.9, 13.25, 21.02], [1.18, 2.69, 21.59], [-5.9, 11.06, 21.59], [-5.91, 13.82, 24.82], [1.18, 5.45, 24.81], [3.55, 5.01, 25.36], [1.18, 3.27, 25.41], [-8.27, 11.53, 26.96], [-5.9, 13.27, 26.98], [1.16, 2.7, 27.56], [-5.92, 11.09, 27.54], [-1.17, 2.79, 7.01], [-3.53, 5.42, 7.01], [-1.17, 4.98, 7.58], [1.19, 8.73, 7.58], [1.19, 5.99, 9.17], [-1.17, 2.22, 9.17], [1.2, 8.17, 9.73], [3.56, 5.54, 9.73], [-1.18, 2.81, 12.94], [-3.54, 5.44, 12.94], [-1.18, 5.0, 13.51], [1.18, 8.76, 13.51], [1.18, 6.01, 15.1], [-1.18, 2.25, 15.1], [1.18, 8.2, 15.67], [3.54, 5.56, 15.67], [-1.18, 2.81, 18.86], [-3.54, 5.44, 18.86], [-1.18, 5.0, 19.43], [1.18, 8.76, 19.43], [1.18, 6.01, 21.02], [-1.18, 2.25, 21.02], [1.18, 8.2, 21.59], [3.54, 5.56, 21.59], [-1.17, 2.82, 24.81], [-3.55, 5.43, 24.82], [-1.19, 5.0, 25.36], [1.19, 8.75, 25.37], [1.19, 6.02, 26.96], [-1.18, 2.26, 26.96], [1.17, 8.2, 27.52], [3.54, 5.57, 27.52], [-5.94, 11.98, 52.64], [-5.32, 14.38, 53.46], [-4.08, 14.56, 51.09], [-1.98, 12.9, 50.94], [-6.4, 11.82, 48.76], [-5.49, 14.29, 48.81], [-4.06, 14.58, 46.58], [-1.98, 12.91, 46.58], [-6.42, 11.83, 44.38], [-5.52, 14.29, 44.38], [-4.06, 14.58, 42.17], [-1.98, 12.91, 42.17], [-6.42, 11.83, 39.97], [-5.52, 14.29, 39.97], [-4.06, 14.58, 37.76], [-1.98, 12.91, 37.76], [-6.41, 11.82, 35.58], [-5.5, 14.29, 35.54], [-4.11, 14.56, 33.26], [-2.0, 12.92, 33.39], [-5.97, 11.97, 31.67], [-5.34, 14.38, 30.88], [2.33, 5.11, 52.64], [2.95, 7.5, 53.46], [-0.54, 2.18, 51.09], [-7.89, 11.53, 50.94], [1.87, 4.95, 48.76], [2.78, 7.41, 48.81], [-0.51, 2.2, 46.58], [-7.88, 11.53, 46.58], [1.85, 4.95, 44.38], [2.75, 7.41, 44.38], [-0.51, 2.2, 42.17], [-7.88, 11.53, 42.17], [1.85, 4.95, 39.97], [2.75, 7.41, 39.97], [-0.51, 2.2, 37.76], [-7.88, 11.53, 37.76], [1.85, 4.95, 35.58], [2.77, 7.41, 35.53], [-0.55, 2.18, 33.26], [-7.91, 11.52, 33.39], [2.27, 5.1, 31.66], [2.97, 7.5, 30.87], [1.15, 9.23, 52.64], [-2.96, 6.13, 53.46], [-1.72, 6.31, 51.09], [0.38, 4.65, 50.94], [0.69, 9.07, 48.76], [-3.13, 6.04, 48.81], [-1.7, 6.32, 46.58], [0.39, 4.66, 46.58], [0.67, 9.07, 44.38], [-3.16, 6.03, 44.38], [-1.7, 6.32, 42.17], [0.39, 4.66, 42.17], [0.67, 9.07, 39.97], [-3.16, 6.03, 39.97], [-1.7, 6.32, 37.76], [0.39, 4.66, 37.76], [0.68, 9.07, 35.58], [-3.13, 6.04, 35.53], [-1.74, 6.33, 33.25], [0.35, 4.66, 33.38], [1.12, 9.22, 31.61], [-2.97, 6.15, 30.86], [-4.76, 7.86, 52.64], [-4.14, 10.25, 53.46], [-2.9, 10.44, 51.09], [-0.8, 8.78, 50.94], [-5.22, 7.7, 48.76], [-4.31, 10.16, 48.81], [-2.88, 10.45, 46.58], [-0.8, 8.78, 46.58], [-5.24, 7.7, 44.38], [-4.34, 10.16, 44.38], [-2.88, 10.45, 42.17], [-0.8, 8.78, 42.17], [-5.24, 7.7, 39.97], [-4.34, 10.16, 39.97], [-2.88, 10.45, 37.76], [-0.8, 8.78, 37.76], [-5.23, 7.7, 35.58], [-4.31, 10.17, 35.53], [-2.9, 10.44, 33.27], [-0.8, 8.78, 33.37], [-4.8, 7.88, 31.66], [-4.11, 10.27, 30.88]], "largest_force_eV_per_A": 0.013}, "run_times": ["structure search with the learned potential PET-MAD and D3 (216 atoms): 356 s on 16 vCPUs (AMD EPYC).", "r²SCAN+rVV10 potentials and edges of a bulk crystal in our DFT code, 2 runs (2 to 8 atoms): 3 to 8 s each on 16 vCPUs (AMD EPYC).", "HSE06 band edges of a bulk crystal in our DFT code, 2 runs (2 to 8 atoms): 5 to 15 s each on 16 vCPUs (AMD EPYC).", "r²SCAN+rVV10 relaxation of a slab in our DFT code, 3 runs (88 to 216 atoms): 38 to 621 s each on 16 vCPUs (AMD EPYC).", "r²SCAN+rVV10 single point of a slab in our DFT code, 3 runs (88 to 216 atoms): 59 to 377 s each on 16 vCPUs (AMD EPYC)."]}